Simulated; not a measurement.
{"property": "binding of a point defect to a dislocation", "host": "Nb", "host_structure": "bcc", "dislocation": "1/2⟨111⟩ edge dislocation", "burgers_vector": "1/2⟨111⟩, 2.83 Å long", "line": "⟨112⟩", "glide_plane": "{110}", "defect": "interstitial O", "series": ["Interstitials at the 1/2⟨111⟩ edge dislocation in Nb, by defect", "Interstitial O at the dislocations of Nb, by dislocation", "Interstitial O at the 1/2⟨111⟩ edge dislocation in bcc elements, by host"], "definition": "The defect's energy in the perfect crystal less that at its best place found at the core, each over the same cell without it, so that a positive value means attraction. The defect is defined by the atoms added and removed, and may take any shape.", "cell": "A periodic cell of 414 atoms, 8.0 Å long along the line, has two straight dislocations of opposite sign. Each lies 20 Å from the nearest other, and the cell was strained to cancel its mean normal stresses across the line, which leaves shear stresses of up to 0.2 GPa. One dislocation takes the defect.", "method": "Plane-wave PAW DFT in our DFT code, at 0 K, with no vibrations or spin–orbit coupling. Every run has a cutoff of 330 eV (the middle of its fade, and below the program's default for many elements) and Gaussian smearing of 0.25 eV. PBEsol relaxed the structures, at its own lattice. The values in r²SCAN and RPBE are single points on those, scaled to each one's own volume. Each supercell's energy follows our DFT code's search for lower electronic states, magnetic ones included. The reference is a perfect supercell of 216 atoms with the same length along the line. Forces are under 0.02 eV/Å, with the atoms over 11 Å across the line from the defect held, on a 1×1×2 k-mesh that is shifted by a quarter step. Half-shifted meshes of 2×2×8 and 3×3×8 in the two cells, run from the same moments with no new search, change PBEsol's binding by +0.02 eV, which is added to each method's value. They also decide between places within 0.08 eV.", "search": "At the core the learned potential PET-MAD made 88 relaxations, from unlike hollows and other places and from random leaps. DFT relaxed 4 structures: the lowest of those. The perfect crystal was searched likewise, with 1 in DFT.", "known_errors": "This kind of calculation narrowly missed its check against measurements. r²SCAN gave 9 of 13 bindings within a factor of 1.5 (median error 18%), while H in Al, N in Fe, O in Ta and Ag in Al were 36 to 70% too weak. Differences between like cases had 13 of 16 signs right, but a median error of 53%, where 50% was allowed. That covers only the hosts Al, Fe, Ni, Cu, Ag, Ta and W. In a test with embedded-atom potentials, this cell bound a vacancy 8% more strongly in W and 2% more strongly in Fe than a cell over twice as wide. In 5 DFT repeats, a line at least half as long again changed the binding by 0.015 eV (3%) on average. In 11 random cases, a search twice as wide and from another seed changed none by over 0.03 eV (3%). On nine bindings in Al, Cu, Mo and W, eight of them in smaller cells, r²SCAN in VASP differed by 0.012 eV (2%) on average, and by at most 0.035 eV (9%). On 27 in Al, Nb and Ta it differed by 0.029 eV (4%) on average, and most for Fe, whose moments differed too: by 0.12 eV (14%) in Ta, and by 0.23 eV in Nb, where our DFT code found no binding. In 58 tests of r²SCAN, PBEsol and RPBE on small cells, these settings gave forces within 0.5% of those at 600 eV with the default cores.", "binding_energy_eV": {"PBEsol": 0.25, "r²SCAN": 0.16, "RPBE": 0.22}, "agreement": "All find attraction. They span 0.09 eV, or 43% of their mean size.", "by_place": {"about": "PBEsol's binding at each unlike place that it relaxed, on the relaxations' mesh, plus the finer meshes' change of the best place's binding. So the other rows can be 0.1 eV off.", "columns": ["x from the core's middle (Å)", "y", "the clean site's volume (% over the crystal's)", "nearest atoms", "binding (eV)"], "rows": [[-2.2, 0.8, 3.2, "6 Nb at 2.12–2.29 Å", 0.25], [-0.6, 2.8, 6.8, "6 Nb at 2.07–2.40 Å", 0.15], [3.6, 1.9, 4.2, "6 Nb at 2.06–2.41 Å", 0.06], [2.8, 1.8, 5.4, "5 Nb at 2.05–2.25 Å", 0.03]]}, "structures_in_PBEsol": {"about": "Of the main states. Atoms are given in Å from the guest, with z along the line, and at the core y normal to {110}. The crystal's nearest neighbours are 2.83 Å apart. An interstitial's clean site is the six nearest atoms of the clean cell. A Löwdin charge depends on its basis, and suits only a comparison of the two places.", "clean_core": {"atoms_unlike_the_crystal's_by_common_neighbour_analysis_in_8.02_ang_of_line": {"other": 13}}, "at_the_core": {"ang_from_the_core's_middle": 2.3, "side": "on the glide plane", "clean_site's_Voronoi_volume_percent_over_the_crystal's": 3.2, "nearest_atoms": "6 Nb at 2.12–2.29 Å", "host_atoms_that_moved_over_0.3_bonds": 0, "Lowdin_charge_e": -0.54, "moment_added_to_the_cell_muB": 0.0, "atoms": ["O 0.00 0.00 0.00", "Nb 1.67 1.05 0.77", "Nb 1.27 -1.54 -0.74", "Nb -1.66 1.20 0.62", "Nb -1.42 -1.37 -0.84", "Nb 0.34 1.05 -1.96", "Nb -0.39 -1.28 1.86", "Nb 2.16 -1.53 2.04", "Nb -0.46 3.35 -0.65", "Nb -0.66 1.16 3.33", "Nb -2.70 1.25 -2.03", "Nb 0.43 -1.38 -3.44", "Nb -3.06 -1.07 1.96", "Nb 0.29 -3.81 0.66", "Nb 0.56 3.29 2.06", "Nb 3.80 -1.44 -0.53", "Nb 2.57 3.23 -0.61", "Nb -4.01 -1.02 -0.69", "Nb -2.17 -1.15 -3.44"]}, "in_the_perfect_crystal": {"nearest_atoms": "6 Nb at 2.03–2.26 Å", "host_atoms_that_moved_over_0.3_bonds": 0, "Lowdin_charge_e": -0.52, "moment_added_to_the_cell_muB": 0.0, "atoms": ["O 0.00 0.00 0.00", "Nb 1.17 0.00 -1.66", "Nb -1.17 0.00 1.66", "Nb -1.86 0.00 -1.25", "Nb 1.86 0.00 1.25", "Nb 0.00 2.26 0.00", "Nb 0.00 -2.26 0.00", "Nb 0.94 2.32 2.65", "Nb -0.95 -2.32 -2.65", "Nb -0.94 2.32 -2.65", "Nb 0.94 -2.32 2.65", "Nb 2.86 2.32 -0.06", "Nb -2.86 2.32 0.05", "Nb -2.86 -2.32 0.06", "Nb 2.86 -2.32 -0.05", "Nb 0.00 0.00 -4.01", "Nb 1.94 -2.37 -2.75", "Nb -1.94 2.37 2.75", "Nb 1.94 2.37 -2.75", "Nb -1.94 -2.37 2.75", "Nb 3.88 0.00 -1.41", "Nb -3.88 0.00 1.41"]}}, "run_times": ["PBEsol relaxation of the host alone in the dipole's cell, with a search for lower electronic states, in our DFT code (414 atoms): 116 s on one H200.", "a search of a defect's sites and shapes, with the learned potential PET-MAD, 2 runs (216 to 414 atoms): 248 to 275 s each on 16 vCPUs (AMD EPYC).", "PBEsol relaxation of the defect in the dipole's cell, with a search for lower electronic states, in our DFT code, 4 runs (415 atoms): 82 to 83 s each on one H100.", "PBEsol single point of the host alone in the dipole's cell, on a finer mesh, in our DFT code (414 atoms): 38 s on one H200.", "PBEsol single point of the defect in the dipole's cell, on a finer mesh, in our DFT code (415 atoms): 36 s on one H100.", "r²SCAN single point of the defect in the dipole's cell, with a search for lower electronic states, in our DFT code (415 atoms): 130 s on one H100.", "r²SCAN single point of the host alone in the dipole's cell, with a search for lower electronic states, in our DFT code (414 atoms): 129 s on one H200.", "RPBE single point of the defect in the dipole's cell, with a search for lower electronic states, in our DFT code (415 atoms): 71 s on one H100.", "RPBE single point of the host alone in the dipole's cell, with a search for lower electronic states, in our DFT code (414 atoms): 71 s on one H200.", "PBEsol relaxation of the host alone in the perfect supercell, with a search for lower electronic states, in our DFT code (216 atoms): 700 s on 16 vCPUs (AMD EPYC).", "PBEsol relaxation of the defect in the perfect supercell, with a search for lower electronic states, in our DFT code (217 atoms): 29 s on one H100.", "PBEsol single point of the host alone in the perfect supercell, on a finer mesh, in our DFT code (216 atoms): 21 s on one H100.", "PBEsol single point of the defect in the perfect supercell, on a finer mesh, in our DFT code (217 atoms): 23 s on one H100.", "r²SCAN single point of the defect in the perfect supercell, with a search for lower electronic states, in our DFT code (217 atoms): 41 s on one H100.", "r²SCAN single point of the host alone in the perfect supercell, with a search for lower electronic states, in our DFT code (216 atoms): 1,502 s on 16 vCPUs (AMD EPYC).", "RPBE single point of the defect in the perfect supercell, with a search for lower electronic states, in our DFT code (217 atoms): 25 s on one H100.", "RPBE single point of the host alone in the perfect supercell, with a search for lower electronic states, in our DFT code (216 atoms): 779 s on 16 vCPUs (AMD EPYC)."]}